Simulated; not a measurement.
{"reaction": "Sn(N(CH3)2)4 + CH3OH → Sn(N(CH3)2)3(CH3O) + HN(CH3)2", "what": "Protolysis in the gas: the CH3O of CH3OH takes the place of N(CH3)2 on Sn, and that leaves with its H.", "about": "One reaction of two uncharged molecules in the gas. The first is a precursor for atomic layer or chemical vapour deposition, a fragment of one or the product of its earlier exchanges, and the other a co-reactant, etchant, by-product or radical that it may meet. Such reactions run where doses overlap, and are only analogues of those on a surface. The reaction was listed by rule, so the same pair may react faster in another way, and its molecules may never have been made. Each is taken as a monomer, though some, such as BH3 and many of Al's, dimerise. Formulas show which atoms are joined, and no multiple bonds.", "method": {"program": "PySCF 2.15.1, in Gaussian basis sets with density fitting. Elements beyond Kr have scalar-relativistic core potentials, and lighter ones no relativity.", "search": "The learned potential OrbMol-v2 searched each molecule's shapes, conformers and spins. It sought the path from random guesses with the bonds half made, and by drawing the free molecules together, and followed each saddle down on both sides. Isomers of one complex are taken to interconvert freely.", "structures": "The lowest few forms of each molecule and the lowest path's saddles were relaxed in ωB97X-D3(BJ), in def2-TZVP with def2-SVP on C and H. So were that path's intermediates, and the reactants' complex and the deepest one where the potential binds them by over 34 kJ/mol, in one whole spin. That functional also gave the harmonic vibrations (by finite differences), the dipoles, the Mayer bond orders and the Hirshfeld charges, whose free atoms are spherical, spin-restricted Hartree–Fock ones.", "energies": "Single points on those structures in def2-TZVPD, with no counterpoise correction. ωB97M-V is the main method, and each molecule has the spin that is lowest in it. Open shells are unrestricted, and so is a singlet saddle, pair's complex or molecule with a partly filled d shell, where ωB97X-D3(BJ) finds that lower. Those states were tested for stability only in that functional, from which the others start. The d⁰ molecules of Cr, Ru and Os were tested too, unless a doubt says otherwise, but are taken as open shells only where all four functionals prefer that by 8 kJ/mol or more, since exact exchange favours it. Other singlet molecules are restricted and untested. r²SCAN has no exact exchange, and usually puts barriers too low. Spin–orbit coupling is left out, but for the levels of free O, OH and halogen atoms, which are from separate first-order PBE0 runs in our DFT code.", "thermal_terms": "Ideal gases at 1 bar, of rigid rotors with unscaled harmonic vibrations, each in one conformer. The entropy of modes under about 100 cm⁻¹ is damped by Grimme's formula. All the methods share these terms.", "rates": "Transition-state theory from the free reactants over each saddle, with Eckart's tunnelling. That is in series with their meeting, as hard spheres 5 Å across, and with the products' parting, by detailed balance with such a meeting (or for a single product, with its falling apart at kT/h). They're forward rates, in the limit of high pressure, with any complex in a steady state. An error of 10 kJ/mol changes one eightfold at 300 °C. The shared entropies' error can be tenfold too, and isn't in the spread."}, "known_errors": ["Against measurements on small molecules, ωB97M-V missed three of our five marks. Its reaction enthalpies are off by 7 kJ/mol on average (8%) in 27 cases with no transition metal, which passed, and by 20 (24%) in 14 with one, which missed. Its 16 rates of abstraction are off threefold on average, which passed. Its 12 other rates are off twentyfold, and their changes between like cases by 106%, which missed. The worst are its only two of transition metals: Ti(NMe2)4 with NH3 is ten million times too slow, for no known reason, and Fe(CO)4 with H2, which changes spin, 20,000 times too fast. Its 20 activation energies are off by 7 kJ/mol (42%), which missed. In that order CCSD(T), which lacks that Ti case, is off by 6%, 16%, elevenfold, eightfold and 21%. Four more cases have no calculated rate. Nearly all the rates are of silanes and germanes, and none is of Mo, W, Ru, Rh or Ir, nor of an exchange between centres, a silylation, an addition to an oxo or a transfer of O.", "In 47 random cases with a rate, most of them small, a separate search from other random starts gave one over ten times higher in 1 (2%), by 300,000 times, and over ten times lower in 2.", "DFT refines only the potential's lowest saddle for a stage, unless that fails. "], "molecules": {"Sn(N(CH3)2)4": {"spin": "singlet", "reacting_bonds": ["Sn–N 2.01 Å, order 0.87"], "charges_e": ["Sn +0.66"], "dipole_D": 0.01, "symmetry_number": 4}, "CH3OH": {"spin": "singlet", "reacting_bonds": ["H–O 0.96 Å, order 0.98"], "dipole_D": 1.78, "symmetry_number": 1}, "Sn(N(CH3)2)3(CH3O)": {"spin": "singlet", "reacting_bonds": ["Sn–O 1.96 Å, order 0.86"], "charges_e": ["Sn +0.69"], "dipole_D": 1.28, "symmetry_number": 1}, "HN(CH3)2": {"spin": "singlet", "reacting_bonds": ["H–N 1.01 Å, order 0.98"], "dipole_D": 1.07, "symmetry_number": 1}}, "reaction_enthalpy_at_298_K_kJ_mol": {"ωB97M-V": -25.7, "PW6B95-D3(BJ)": -26.1, "PBE0-D3(BJ)": -25.0, "r²SCAN-D4": -30.5, "range": "5.5 kJ/mol, 21% of their mean size", "signs": "agree"}, "of_which_zero_point_kJ_mol": 2.5, "reaction_entropy_at_298_K_J_mol_K": 31.4, "ωB97M-V_reaction_free_energy_at_1_bar_kJ_mol": {"100 °C": -37.3, "200 °C": -40.2, "300 °C": -43.0, "400 °C": -45.7}, "paths": [{"whole_spin": "singlet", "tries": 224, "path": "The lowest found. A lower one may exist.", "stages": [{"saddle_between": "the reactants' complex and the products' complex, by descents on the potential, whose saddle is like this one", "imaginary_mode_cm-1": "973i", "enthalpy_over_the_free_reactants_at_298_K_kJ_mol": {"ωB97M-V": -9.3, "PW6B95-D3(BJ)": -5.6, "PBE0-D3(BJ)": -13.6, "r²SCAN-D4": -23.1, "range": "17.5 kJ/mol, 136% of their mean size", "signs": "agree"}, "of_which_zero_point_kJ_mol": -1.3, "entropy_at_298_K_J_mol_K": -170.9, "parting": ["Sn–N 2.15 Å, order 0.61", "H–O 1.22 Å, order 0.49"], "forming": ["Sn–O 2.33 Å, order 0.45", "H–N 1.27 Å, order 0.45"], "charge_on_the_first_reactants_atoms_e": 0.1, "structure_Å": "Sn 0.00 0.00 0.00; C 0.14 0.82 -2.93; H -0.72 0.37 -3.48; H -0.18 1.77 -2.50; H 0.93 1.03 -3.68; N 0.65 -0.06 -1.89; C 1.13 -1.32 -2.41; H 1.53 -1.95 -1.60; H 1.95 -1.16 -3.14; H 0.34 -1.91 -2.93; C -2.94 0.41 -0.49; H -2.47 0.92 -1.34; H -3.53 -0.44 -0.89; H -3.66 1.12 -0.03; N -1.95 -0.04 0.46; C -2.48 -0.72 1.61; H -3.12 -0.06 2.22; H -1.66 -1.09 2.25; H -3.10 -1.60 1.33; C 2.72 1.33 0.78; H 3.15 2.27 1.15; H 2.78 1.32 -0.32; H 3.33 0.50 1.17; N 1.32 1.22 1.18; C 1.12 1.15 2.63; H 1.59 2.02 3.12; H 0.04 1.17 2.85; H 1.54 0.23 3.06; C 1.82 -2.16 1.25; H 2.42 -2.66 0.46; H 2.38 -1.28 1.58; H 1.78 -2.86 2.11; N 0.49 -1.80 0.82; C -0.29 -2.95 0.42; H -0.47 -3.63 1.27; H 0.20 -3.55 -0.38; H -1.27 -2.64 0.03; C -1.31 3.11 0.14; H -1.91 2.63 0.94; H -1.99 3.31 -0.71; H -0.95 4.08 0.52; O -0.23 2.30 -0.27; H 0.61 2.09 0.58"}], "lowest_complexes_found": [{"what": "the products' complex", "enthalpy_over_the_free_reactants_at_298_K_kJ_mol": {"ωB97M-V": -70.3, "PW6B95-D3(BJ)": -66.5, "PBE0-D3(BJ)": -62.4, "r²SCAN-D4": -72.9, "range": "10.5 kJ/mol, 15% of their mean size", "signs": "agree"}, "entropy_at_298_K_J_mol_K": -162.2, "parting": ["Sn–N 2.48 Å, order 0.32", "H–O 2.26 Å, order 0.00"], "forming": ["Sn–O 1.99 Å, order 0.77", "H–N 1.02 Å, order 0.94"], "charge_on_the_first_reactants_atoms_e": 0.14}, {"what": "the reactants' complex", "enthalpy_over_the_free_reactants_at_298_K_kJ_mol": {"ωB97M-V": -30.9, "PW6B95-D3(BJ)": -27.3, "PBE0-D3(BJ)": -33.0, "r²SCAN-D4": -33.7, "range": "6.4 kJ/mol, 20% of their mean size", "signs": "agree"}, "entropy_at_298_K_J_mol_K": -135.8, "parting": ["Sn–N 2.04 Å, order 0.76", "H–O 0.98 Å, order 0.92"], "forming": ["Sn–O 3.97 Å, order 0.00", "H–N 1.84 Å, order 0.04"], "charge_on_the_first_reactants_atoms_e": 0.09}]}], "rates": {"°C": [100, 200, 300, 400], "log10_rate_constant_cm3_per_molecule_and_s": {"ωB97M-V": [-14.0, -14.0, -14.0, -13.9], "PW6B95-D3(BJ)": [-14.5, -14.4, -14.3, -14.2], "PBE0-D3(BJ)": [-13.4, -13.5, -13.6, -13.6], "r²SCAN-D4": [-12.1, -12.5, -12.7, -12.9], "range": [2.4, 1.9, 1.6, 1.3]}, "ωB97M-V_log10_chance_per_collision": [-4.6, -4.7, -4.7, -4.7], "ωB97M-V_limited_at_300_°C_by": "a saddle", "ωB97M-V_tunnelling_factor_at_the_highest_saddle": [1.0, 1.0, 1.0, 1.0]}, "doubts": ["Some of these results are doubtful; see the notes after them."], "notes_on_the_results": {"doubts": ["Its highest saddle lies below the free reactants in electronic energy, where transition-state theory overstates the rate. No barrier was sought on the way into the complex before it."]}, "run_times": ["search over shapes, conformers and spins, with the learned potential OrbMol-v2, 2 runs (33 to 37 atoms): 159 to 261 s each on 16 vCPUs (AMD EPYC).", "ωB97X-D3(BJ) relaxations and vibrations, and single points in four functionals, in PySCF, 2 runs (33 to 37 atoms): 3,445 to 5,681 s each on 16 vCPUs (AMD EPYC).", "search over shapes, conformers and spins, with the learned potential OrbMol-v2, 2 runs (6 to 10 atoms): 12 to 25 s each on 4 vCPUs (AMD EPYC).", "ωB97X-D3(BJ) relaxations and vibrations, and single points in four functionals, in PySCF, 2 runs (6 to 10 atoms): 31 to 95 s each on 4 vCPUs (AMD EPYC).", "search for a reaction's path, with the learned potential OrbMol-v2 (43 atoms): 1,796 s on 16 vCPUs (Intel Xeon).", "ωB97X-D3(BJ) saddle search and vibrations, and single points in four functionals, in PySCF (43 atoms): 8,550 s on 32 vCPUs (AMD EPYC).", "ωB97X-D3(BJ) relaxation of a complex, its vibrations, and single points in four functionals, in PySCF, 2 runs (43 atoms): 7,496 to 8,653 s each on 32 vCPUs (AMD EPYC, Intel Xeon).", "search for a reaction's path, with the learned potential OrbMol-v2 (43 atoms): 2,069 s on 32 vCPUs (AMD EPYC)."]}